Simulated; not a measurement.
{"formula": "Fr4HfS4", "space_group": "I-42m", "property": "relaxed structure and formation energy", "method": {"name": "r²SCAN+rVV10", "program": "dft", "known_error": "On compounds with a large volume per atom in our tests, it missed measured formation enthalpies by 0.06 eV per atom and volumes by 1.7% on average."}, "notes": ["A learned potential took the relaxation's first steps, and DFT finished it. No distortion of lower symmetry was looked for, except any that an order of spins or orbitals brings, so the crystal may be unstable against one.", "The values with spin–orbit coupling rest on a further run, with no atom moved. All the others leave it out.", "The hull is built from a list of measured and predicted phases of these elements, in the same method. Most of those were relaxed by a learned potential and then loosely by DFT, which in a few left the potential's cell as it was.", "Our list of phases has no other structure of this formula, so none was compared.", "Nearly all the compounds of Fr from which the hull is built are copies of like elements' compounds, so a missing competing phase is likelier than usual.", "Francium has no stable isotope, so this crystal is radioactive.", "The gap in r²SCAN+rVV10 is typically 20 to 30% too narrow, by our tests."], "values": {"formation_energy_eV_per_atom": -1.545, "energy_above_hull_meV_per_atom": 8, "band_gap_eV": 3.08, "gap_is_direct": true, "least_direct_gap_eV": 3.08, "density_g_per_cm3": 5.57, "volume_Å3_per_atom": 39.71, "magnetic_order": "none", "formation_energy_with_spin_orbit_eV_per_atom": -1.548, "band_gap_with_spin_orbit_eV": 3.04, "least_direct_gap_with_spin_orbit_eV": 3.08, "dimensions_of_bonding": 3, "is_polar": false, "nearest_neighbours_Å": {"Hf–S": 2.39, "Fr–S": 3.58}, "neighbours": {"Fr": "6 S at 3.58 to 3.72 Å and 1 Hf at 3.71 Å", "Hf": "4 S at 2.39 Å [HfS₄ tetrahedron]", "S": "1 Hf at 2.39 Å and 6 Fr at 3.58 to 3.72 Å"}, "shortest_distances_of_other_pairs_Å": {"Fr–Fr": 3.91}, "lowest_mixture_of_other_formulas": [{"formula": "Fr2HfS3", "space_group": "Cmcm", "share_of_atoms": 0.667, "formation_energy_eV_per_atom": -1.737, "structure_is_by_analogy": true}, {"formula": "Fr2S", "space_group": "Pnma", "share_of_atoms": 0.333, "formation_energy_eV_per_atom": -1.187, "structure_is_by_analogy": true}], "energy_above_that_mixture_meV_per_atom": 8}, "structure": {"cell": {"a": 7.125, "c": 14.079}, "sites": [["Fr", "8i", 0.194, 0.194, 0.3536], ["Hf", "2a", 0, 0, 0], ["S", "8i", 0.1926, 0.1926, 0.0995]], "relaxed_in": "r²SCAN+rVV10", "before_relaxation": {"source": "a guess, made by putting other elements into another crystal's structure, with its cell estimated from like compounds, by learned potentials and a fit to DFT's volumes", "space_group": "I-42m", "cell": {"a": 7.198, "c": 14.08}, "sites": [["Fr", "8i", 0.1942, 0.1942, 0.3561], ["Hf", "2a", 0, 0, 0], ["S", "8i", 0.1938, 0.1938, 0.102]]}}, "notes_on_the_results": {"notes": ["The formation energy is relative to bcc Fr (a calculated form, as the solid has never been made), hcp Hf and orthorhombic S₈.", "The relaxed crystal is itself among the listed phases, one built by analogy with a form of Cs₄HfS₄.", "No moments survive from a start with parallel spins.", "The band gap is direct, at Γ."]}, "run_times": {"relaxation_and_ground_state": ["The learned potential PET-MAD, first guess at the structure, which DFT may not use (9 atoms): 13 s on 4 vCPUs (AMD EPYC).", "r²SCAN+rVV10 single point, 2 runs (9 atoms): 39 s (16 k-points) and 92 s (32 k-points, spin-polarised) on 4 vCPUs (Intel Xeon).", "r²SCAN+rVV10 relaxation (9 atoms, 32 k-points, 6 steps): 3.1 min on 4 vCPUs (Intel Xeon).", "r²SCAN+rVV10 relaxation (9 atoms, 147 k-points, 2 steps): 23 s on 16 vCPUs (AMD EPYC).", "r²SCAN+rVV10 single point with band energies, 2 runs (9 atoms, 32 k-points): 48 s (bands at 15 k-points) and 66 s (bands at 40 k-points) on 4 vCPUs (Intel Xeon).", "r²SCAN+rVV10+SOC single point with band energies (9 atoms, 16 k-points, bands at 6 k-points): 42 s on 16 vCPUs (Intel Xeon).", "Together these used 47 vCPU-minutes."]}}